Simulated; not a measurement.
{"material": "Fm-3m CaF₂(111) on R3m MoS₂(0001)", "family": "junctions of semiconductors and insulators", "design": {"substrate": "MoS2 R3m", "film": "CaF2", "fit": 1}, "method": "One abrupt interface between two stoichiometric slabs in vacuum, at 0 K, with the film strained to the substrate. Indices are on the axes of each space group's standard setting. Each crystal was relaxed beforehand in r²SCAN+rVV10 in VASP. The learned potential PET-MAD ranked its faces and endings, and with D3 chose the arrangement, and but for magnetic metals and some other magnets set the film's thinning and inner displacements and each slab's far face, which DFT holds as they are. r²SCAN+rVV10 in our DFT code (PAW, 480 eV, dipole correction) relaxed up to 6 Å on each side of the interface, and the same atoms of each slab alone, for up to three pairs of endings. The values are those of the pair with the highest work of separation less the cost of its two cuts, which is the potential's less what the bare slabs gain in DFT. Band edges are those of the unstrained bulk crystals in HSE06, plus any spin–orbit shift from r²SCAN in VASP, lined up by the atoms' potentials in each slab's middle, and followed to the interface along any field there.", "check_against_measurements": {"summary": "The valence offsets were compared with published measurements on 103 pairs, whatever face was measured, and the conduction offsets on 40, many of them derived from measured gaps. They were 0.91 and 0.93 eV off (root mean square). Half of the valence offsets were within 0.38 eV, but 19 missed by over 1 eV, and the worst by 3.9 eV. Sorted afterwards, those with a face that is said to be made neutral by a partly filled plane, or with a warning of a field, did no better than predicting no change, and those with a gap of over 6 eV were about 1.2 eV off. The work and the dipole are unchecked. About a fifth of the library was added after this comparison: most of its magnets, ordered alloys and semimetals, every crystal of over 24 atoms, and those with Pr, Nd or a noble gas.", "properties": {"valence offset": {"bar": "missed, with a mean error in a change of 0.92 eV, against a bar of 0.35 and 1.76 for predicting no change", "least_change_taken_as_resolved": "0.95 eV"}, "conduction offset": {"bar": "missed, with a mean error in a change of 0.70 eV, against a bar of 0.35 and 1.42 for predicting no change", "least_change_taken_as_resolved": "0.95 eV"}}}, "known_limit": "Our DFT code often warns that a k-mesh, which is shifted off Γ, lacks the crystal's symmetry. For 107 bulk crystals with that warning, the HSE06 gaps were within 0.1 eV of VASP's. Its effect on the slabs is untested.", "warnings": ["Nothing tests how far the two crystals would react in time, or whether this interface could be grown. Other faces, endings or oxygen contents can give very different values."], "substrate": {"formula": "MoS2", "space_group": "R3m", "lattice_lengths_A": [3.178, 3.178, 18.608], "face": "(0001)", "cells_in_the_ending": 1, "outer_planes_before_relaxing": "S, Mo at 1.6 Å", "on_the_relaxed_bare_face": "each element's outermost atom lies at a depth of 0.0 Å for S and 1.6 Å for Mo", "hse06_gap_eV": 1.41, "r2scan_rvv10_gap_without_spin_orbit_coupling_eV": 1.02, "spin_orbit_coupling_included": true, "bare_ionisation_energy_eV": 5.74, "bare_electron_affinity_eV": 4.32}, "film": {"formula": "CaF2", "space_group": "Fm-3m", "lattice_lengths_A": [5.427, 5.427, 5.427], "face": "(111)", "cells_in_the_ending": 1, "outer_planes_before_relaxing": "F, Ca at 0.8 Å, F at 1.6 Å", "on_the_relaxed_bare_face": "each element's outermost atom lies at a depth of 0.0 Å for F and 0.9 Å for Ca", "note": "The lattice lengths are the unstrained crystal's, and the bare levels the strained film's.", "hse06_gap_eV": 9.49, "r2scan_rvv10_gap_without_spin_orbit_coupling_eV": 7.94, "spin_orbit_coupling_included": false, "bare_ionisation_energy_eV": 10.02, "bare_electron_affinity_eV": 0.53}, "fit": "3 cells of CaF₂(111) on 4 of MoS₂(0001), with [11-2] along [1-210], in 35.0 Å² and 102 atoms; the film is strained by −4.4% and −4.4% in the plane and +4.9% along its normal", "values": {"valence_offset_eV": -4.16, "conduction_offset_eV": 3.92, "work_of_separation_J_per_m2": 0.25, "shortest_distance_across_A": 3.08, "interface_dipole_eV": 0.13, "alignment": "straddling (type I), with the lower conduction edge in MoS₂ and the higher valence edge in MoS₂"}, "standard_errors": {}, "definitions": {"valence_offset_eV": "The film's valence edge less the substrate's.", "conduction_offset_eV": "The film's conduction edge less the substrate's.", "work_of_separation_J_per_m2": "The energy to part the interface into two relaxed slabs, with the film still strained.", "shortest_distance_across_A": "The shortest distance between an atom of the substrate and one of the film.", "interface_dipole_eV": "How far joining raises the film's levels against the substrate's, from where a common vacuum level puts them."}, "search": ["the learned potential PET-MAD, with D3's dispersion, relaxed 32 placings, and has a work of separation of 0.28 J/m² for this one", "MoS₂ ends, before relaxing and in one cell of its face, in S, Mo at 1.6 Å", "CaF₂ ends, before relaxing and in one cell of its face, in F, Ca at 0.8 Å, F at 1.6 Å"], "other_endings": [], "bonding": "shortest distance across 3.08 Å (F–S, the film's atom first); contacts within 1.17 times their covalent radii and 0.7 Å of both atoms' shortest: none", "structure": {"cell_A": [[6.355, 0.0, 0.0], [-3.178, 5.504, 0.0], [0.0, 0.0, 56.0]], "symbols": "S Mo S S Mo S S Mo S S Mo S S Mo S S Mo S S Mo S S Mo S S Mo S S Mo S S Mo S S Mo S S Mo S S Mo S S Mo S S Mo S F Ca F F Ca F F Ca F F Ca F F Ca F F Ca F F Ca F F Ca F F Ca F F Ca F F Ca F F Ca F F Ca F F Ca F F Ca F F Ca F F Ca F F Ca F", "substrate_atoms": 48, "positions_from_the_learned_potential_A": [[1.59, 0.93, 6.64], [1.59, 2.76, 8.19], [1.59, 0.93, 9.75], [-0.0, 0.0, 12.78], [-0.0, 1.83, 14.34], [0.0, 0.0, 15.89], [-0.0, 1.83, 18.98], [1.59, 0.92, 20.54], [0.0, 1.83, 22.09], [1.59, 0.91, 25.1], [1.59, 2.74, 26.66], [1.59, 0.91, 28.21], [-0.0, 3.68, 6.64], [3.18, 0.01, 8.19], [-0.0, 3.68, 9.75], [4.77, 2.75, 12.78], [-1.59, 4.59, 14.34], [-1.59, 2.75, 15.89], [-1.59, 4.59, 18.98], [-0.0, 3.67, 20.54], [-1.59, 4.59, 22.09], [0.0, 3.66, 25.1], [0.0, 5.5, 26.66], [0.0, 3.67, 28.22], [4.76, 0.93, 6.64], [-1.59, 2.76, 8.19], [4.76, 0.93, 9.75], [3.18, 0.0, 12.78], [3.18, 1.83, 14.34], [3.18, 0.0, 15.89], [3.18, 1.83, 18.98], [4.77, 0.92, 20.54], [3.18, 1.83, 22.09], [4.77, 0.91, 25.1], [4.76, 2.75, 26.66], [4.77, 0.92, 28.21], [3.18, 3.68, 6.64], [-0.0, 0.01, 8.19], [3.18, 3.68, 9.75], [1.59, 2.75, 12.78], [1.59, 4.59, 14.34], [1.59, 2.75, 15.89], [1.59, 4.59, 18.98], [3.18, 3.67, 20.54], [1.59, 4.59, 22.09], [3.18, 3.67, 25.1], [3.18, 5.5, 26.65], [3.17, 3.67, 28.21], [-0.09, 3.78, 49.36], [4.15, 3.78, 48.47], [5.21, 1.95, 47.6], [4.14, 3.78, 46.05], [5.2, 1.95, 45.19], [-0.09, 3.78, 44.33], [5.2, 1.95, 42.75], [-0.09, 3.78, 41.9], [4.15, 3.78, 41.04], [-0.09, 3.78, 39.47], [4.15, 3.78, 38.61], [5.2, 1.95, 37.75], [4.15, 3.78, 36.17], [5.2, 1.95, 35.33], [-0.09, 3.78, 34.45], [5.21, 1.95, 32.9], [-0.09, 3.78, 32.05], [4.16, 3.79, 31.14], [6.27, 0.11, 49.36], [4.15, 0.11, 48.47], [2.03, 3.78, 47.6], [4.14, 0.11, 46.05], [2.02, 3.78, 45.19], [6.26, 0.11, 44.33], [2.03, 3.78, 42.75], [6.26, 0.11, 41.9], [4.15, 0.11, 41.04], [6.26, 0.11, 39.47], [4.15, 0.11, 38.61], [2.03, 3.78, 37.75], [4.14, 0.11, 36.17], [2.03, 3.78, 35.33], [6.26, 0.11, 34.45], [2.03, 3.79, 32.89], [6.27, 0.12, 32.05], [4.14, 0.11, 31.14], [3.09, 1.95, 49.36], [0.97, 1.94, 48.47], [2.03, 0.11, 47.6], [0.97, 1.94, 46.05], [2.02, 0.11, 45.19], [3.08, 1.94, 44.33], [2.03, 0.11, 42.75], [3.09, 1.95, 41.9], [0.97, 1.95, 41.04], [3.09, 1.95, 39.47], [0.97, 1.95, 38.61], [2.03, 0.11, 37.75], [0.97, 1.95, 36.17], [2.03, 0.11, 35.33], [3.09, 1.95, 34.45], [2.03, 0.12, 32.89], [3.09, 1.95, 32.06], [0.97, 1.96, 31.13]], "relaxed_positions_A": [[1.59, 0.93, 6.64], [1.59, 2.76, 8.19], [1.59, 0.93, 9.75], [0.0, 0.0, 12.78], [0.0, 1.83, 14.34], [0.0, 0.0, 15.89], [0.0, 1.83, 18.98], [1.59, 0.92, 20.54], [0.0, 1.83, 22.09], [1.59, 0.92, 25.16], [1.58, 2.75, 26.71], [1.59, 0.91, 28.26], [-0.0, 3.68, 6.64], [3.18, 0.01, 8.19], [-0.0, 3.68, 9.75], [4.77, 2.75, 12.78], [-1.59, 4.59, 14.34], [-1.59, 2.75, 15.89], [-1.59, 4.59, 18.98], [0.0, 3.67, 20.54], [-1.59, 4.59, 22.09], [-0.0, 3.67, 25.16], [0.0, 5.51, 26.71], [-0.0, 3.67, 28.27], [4.76, 0.93, 6.64], [-1.59, 2.76, 8.19], [4.76, 0.93, 9.75], [3.18, 0.0, 12.78], [3.18, 1.83, 14.34], [3.18, 0.0, 15.89], [3.18, 1.83, 18.98], [4.77, 0.92, 20.54], [3.18, 1.83, 22.09], [4.77, 0.92, 25.16], [4.76, 2.76, 26.71], [4.77, 0.93, 28.26], [3.18, 3.68, 6.64], [-0.0, 0.01, 8.19], [3.18, 3.68, 9.75], [1.59, 2.75, 12.78], [1.59, 4.59, 14.34], [1.59, 2.75, 15.89], [1.59, 4.59, 18.98], [3.18, 3.67, 20.54], [1.59, 4.59, 22.09], [3.17, 3.67, 25.16], [3.18, 5.51, 26.71], [3.16, 3.67, 28.26], [-0.09, 3.78, 49.33], [4.15, 3.78, 48.43], [5.21, 1.95, 47.56], [4.14, 3.78, 46.01], [5.2, 1.95, 45.16], [-0.09, 3.78, 44.29], [5.2, 1.95, 42.72], [-0.09, 3.78, 41.86], [4.15, 3.78, 41.01], [-0.09, 3.78, 39.43], [4.15, 3.78, 38.58], [5.2, 1.95, 37.72], [4.15, 3.78, 36.16], [5.21, 1.95, 35.3], [-0.09, 3.78, 34.45], [5.21, 1.95, 32.9], [-0.09, 3.78, 32.03], [4.16, 3.79, 31.17], [6.27, 0.11, 49.33], [4.15, 0.11, 48.43], [2.03, 3.78, 47.56], [4.14, 0.11, 46.01], [2.02, 3.78, 45.16], [6.26, 0.11, 44.29], [2.03, 3.78, 42.72], [6.26, 0.11, 41.86], [4.15, 0.11, 41.01], [6.26, 0.11, 39.43], [4.15, 0.11, 38.58], [2.03, 3.78, 37.72], [4.15, 0.12, 36.16], [2.03, 3.78, 35.3], [6.27, 0.12, 34.45], [2.03, 3.78, 32.9], [6.27, 0.12, 32.04], [4.14, 0.11, 31.17], [3.09, 1.95, 49.33], [0.97, 1.95, 48.43], [2.03, 0.11, 47.56], [0.97, 1.94, 46.01], [2.02, 0.11, 45.16], [3.08, 1.95, 44.29], [2.03, 0.11, 42.72], [3.09, 1.95, 41.86], [0.97, 1.95, 41.01], [3.09, 1.95, 39.43], [0.97, 1.95, 38.58], [2.03, 0.11, 37.72], [0.97, 1.95, 36.16], [2.03, 0.11, 35.3], [3.09, 1.95, 34.45], [2.03, 0.12, 32.9], [3.09, 1.95, 32.04], [0.97, 1.96, 31.16]], "largest_force_eV_per_A": 0.065}, "notes_on_the_results": {"warnings": ["In the slab of CaF₂, the elements' potentials have shifted from the bulk's by amounts that differ by 0.36 eV, and their mean places its edges."]}, "run_times": ["structure search with the learned potential PET-MAD and D3 (102 atoms): 125 s on 16 vCPUs (AMD EPYC).", "r²SCAN+rVV10 potentials and edges of a bulk crystal in our DFT code, 2 runs (3 atoms): 9 s each on 16 vCPUs (AMD EPYC, Intel Xeon).", "HSE06 band edges of a bulk crystal in our DFT code, 2 runs (3 atoms): 5 to 17 s each on 16 vCPUs (AMD EPYC, Intel Xeon).", "r²SCAN+rVV10 relaxation of a slab in our DFT code, 3 runs (48 to 102 atoms): 41 to 342 s each on 16 vCPUs (AMD EPYC, Intel Xeon).", "r²SCAN+rVV10 single point of a slab in our DFT code, 3 runs (48 to 102 atoms): 18 to 85 s each on 16 vCPUs (AMD EPYC)."]}